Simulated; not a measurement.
{"formula": "Y6Zn5Si", "space_group": "Cmmm", "property": "Bader charges", "method": {"name": "r²SCAN, with Bader's analysis of the density", "program": "our DFT code", "known_error": "In our tests on over 100 crystals, our DFT code's and VASP's mean charges of an element differed by 0.01 e in the median, and by about 0.3 e at most, in perchlorates, where our DFT code's match a calculation with all the electrons."}, "notes": ["Sites are numbered by element in the order of the structure's list, and are given only where an element's atoms differ by 0.05 e or more.", "A Bader charge is not an oxidation state: in a salt it's usually smaller, and in an alloy it also counts how the atoms share the space.", "Our own script averages the atoms' charges, and gives any maximum of the density on a bond between two like atoms of a non-metal or metalloid to those atoms.", "Electrons between the atoms, as in an electride, count as an atom's unless the density has a maximum there."], "values": {"mean_charges_e": {"Y": 1.48, "Zn": -1.37, "Si": -2.05}, "charges_of_unlike_sites_e": {"Zn1": -1.37, "Zn2": -1.42, "Zn3": -1.32}, "mean_basin_volumes_Å3": {"Y": 17.3, "Zn": 26.6, "Si": 31.7}}, "structure": {"cell": {"a": 5.016, "b": 15.139, "c": 7.073}, "sites": [["Y", "4k", 0, 0, 0.2553], ["Y", "8n", 0, 0.3355, 0.2503], ["Zn", "2b", 0.5, 0, 0], ["Zn", "4i", 0, 0.1675, 0], ["Zn", "4j", 0, 0.1776, 0.5], ["Si", "2c", 0.5, 0, 0.5]], "relaxed_in": "r²SCAN", "starting_structure": "a guess, made by putting other elements into a known structure and scaling its cell"}, "ground_state": {"method": "r²SCAN", "program": "our DFT code", "energy_above_hull_meV_per_atom": 42, "magnetic_order": "none"}, "run_times": {"this_property": ["Our DFT code, r²SCAN single point with Bader charges (12 atoms, 320 k-points): 33 s on 4 vCPUs (AMD EPYC)."]}}